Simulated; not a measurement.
{"series": "Wet etching by HF with acetic acid, with 3 further water molecules: Si(NH₂)₃ bound to SiH₃ through a bridge", "what_changes": "the bridge", "about": "These values are gathered from the members' own records, and the series may have further members that aren't given here. A pair of members is compared in the methods that have both. The methods disagree on it if two put it in opposite orders, each by more than any stated margin, and it's otherwise too close to tell if one is within that margin. Signs are counted likewise. A percentage is null where the mean size is within the margin. Agreement between methods doesn't show that they're right.", "quantities": [{"quantity": "the free-energy barrier at 25 °C, in kJ/mol, as the largest rise from the separate reactants, their complex or an intermediate", "methods_and_checks": ["Each cluster is a free molecule, whose name gives the bond that breaks after a dash, or as atoms 1 and 2 of its SMILES, and one step's rate isn't a film's etch rate. The functionals' values are def2-TZVPD single points by PySCF 2.15.1, in SMD water unless another continuum is named, on B3LYP-D4's structures, which a learned potential proposed, and with B3LYP-D4's vibrations. Any CCSD(T) is Psi4 1.11's DLPNO, with MP2's correction to the basis limit and ωB97M-V's solvation. The separate reactants are the cluster alone, and the etchant with its waters, each at 1 mol/L but for water, which is pure. Every method's barrier is along the path whose top is the lowest found by ωB97M-V, though it may start from a minimum beside that path, and every method's highest free energy is on that same path, which needn't be the lowest by the other methods. These calculations missed their check against measurements. ωB97M-V's barriers are 13 kJ/mol (17%) off on average for molecules in water, and order 49 of 53 clearly different pairs rightly, but its differences are about as far off as the measured ones are large. Against films' etch rates it's 27 kJ/mol (30%) off for Si, Ge and their compounds, and 44 (54%) too low for metals' oxides. It orders only 24 of 35 clear pairs of films rightly, and wrongly makes nitride faster than silica in dilute HF, and Ge slower than Si in H₂O₂.", "The etchant's parts start together, and the cost of bringing them together from a dilute bath is left out."]}, {"quantity": "the path's highest free energy above the separate reactants at 25 °C, in kJ/mol", "methods_and_checks": ["Each cluster is a free molecule, whose name gives the bond that breaks after a dash, or as atoms 1 and 2 of its SMILES, and one step's rate isn't a film's etch rate. The functionals' values are def2-TZVPD single points by PySCF 2.15.1, in SMD water unless another continuum is named, on B3LYP-D4's structures, which a learned potential proposed, and with B3LYP-D4's vibrations. Any CCSD(T) is Psi4 1.11's DLPNO, with MP2's correction to the basis limit and ωB97M-V's solvation. The separate reactants are the cluster alone, and the etchant with its waters, each at 1 mol/L but for water, which is pure. Every method's barrier is along the path whose top is the lowest found by ωB97M-V, though it may start from a minimum beside that path, and every method's highest free energy is on that same path, which needn't be the lowest by the other methods. These calculations missed their check against measurements. ωB97M-V's barriers are 13 kJ/mol (17%) off on average for molecules in water, and order 49 of 53 clearly different pairs rightly, but its differences are about as far off as the measured ones are large. Against films' etch rates it's 27 kJ/mol (30%) off for Si, Ge and their compounds, and 44 (54%) too low for metals' oxides. It orders only 24 of 35 clear pairs of films rightly, and wrongly makes nitride faster than silica in dilute HF, and Ge slower than Si in H₂O₂.", "The etchant's parts start together, and the cost of bringing them together from a dilute bath is left out."], "members": [{"member": "Si(NH₂)₃–NHSiH₃", "ωB97M-V": -1.7, "PBE0-D3(BJ)": 1.8, "r²SCAN-D4": -3.8, "LC-ωPBE-D3(BJ)": -2.9, "ωB97M-V in C-PCM": 14.1}, {"member": "Si(NH₂)₃–N(SiH₃)₂", "ωB97M-V": 3.9, "PBE0-D3(BJ)": 6.5, "r²SCAN-D4": 2.6, "LC-ωPBE-D3(BJ)": 3.2, "ωB97M-V in C-PCM": 19.0}], "agreement": {"margin": 4.0, "all methods": {"on_each_member's_sign": {"agree": 0, "disagree": 0, "too_close_to_tell": 2}, "on_each_pair's_order": {"agree": 1, "disagree": 0}}, "PBE0-D3(BJ) against ωB97M-V": {"on_each_member's_sign": {"agree": 0, "disagree": 0, "too_close_to_tell": 2}, "on_each_pair's_order": {"agree": 1, "disagree": 0}, "mean_difference": 3.05, "mean_absolute_difference_as_percent_of_the_mean_size": null, "mean_absolute_difference_in_changes_between_members_as_percent_of_their_mean_size": 16.1}, "r²SCAN-D4 against ωB97M-V": {"on_each_member's_sign": {"agree": 0, "disagree": 0, "too_close_to_tell": 2}, "on_each_pair's_order": {"agree": 1, "disagree": 0}, "mean_difference": -1.7, "mean_absolute_difference_as_percent_of_the_mean_size": null, "mean_absolute_difference_in_changes_between_members_as_percent_of_their_mean_size": 14.3}, "LC-ωPBE-D3(BJ) against ωB97M-V": {"on_each_member's_sign": {"agree": 0, "disagree": 0, "too_close_to_tell": 2}, "on_each_pair's_order": {"agree": 1, "disagree": 0}, "mean_difference": -0.95, "mean_absolute_difference_as_percent_of_the_mean_size": null, "mean_absolute_difference_in_changes_between_members_as_percent_of_their_mean_size": 8.9}, "ωB97M-V in C-PCM against ωB97M-V": {"on_each_member's_sign": {"agree": 0, "disagree": 0, "too_close_to_tell": 2}, "on_each_pair's_order": {"agree": 1, "disagree": 0}, "mean_difference": 15.4, "mean_absolute_difference_as_percent_of_the_mean_size": null, "mean_absolute_difference_in_changes_between_members_as_percent_of_their_mean_size": 12.5}}}]}